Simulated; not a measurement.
{"step": "AlH2Br* → AlHBr* + H*", "face": "Al₃Sc(111)", "method": "r²SCAN+rVV10 single points in two plane-wave PAW programs, our DFT code and VASP 6.6.1 (at 600 eV, mostly on its GW or hard potentials, with real-space projectors and from a rough start in RPBE), on a saddle and the minima on its two sides, as rev-vdW-DF2 made them from a learned potential's path. They share the slab of 64 atoms, the k-mesh and the smearing. Both values are without spin, so that they can be compared. rev-vdW-DF2 found no moment at the saddle, though r²SCAN may have a lower, magnetic state. The minima needn't be the lowest states of the reactants and products, and a star marks what is adsorbed. This tests the programs, and says nothing of the functional's own error.", "bonded": {"before": "Al to 2 Al and 1 Sc; Br to 1 Sc; H to 1 Al", "top": "Al to 2 Al and 1 Sc; Br to 1 Sc; H to 1 Al", "after": "Al to 2 Al and 1 Sc; Br to 1 Sc; H to 2 Al and 1 Sc"}, "top_above_the_minimum_before_it_eV": {"our DFT code": -0.008, "VASP": -0.008, "difference": "0.000 eV, of values near zero"}, "top_above_the_minimum_after_it_eV": {"our DFT code": 0.193, "VASP": 0.189, "difference": "0.004 eV, 2.1% of their mean size"}, "run_times": ["r²SCAN+rVV10 single point on a slab in our DFT code, with a search for lower electronic states, 3 runs (68 atoms): 57 to 64 s each on 16 vCPUs (AMD EPYC)."]}